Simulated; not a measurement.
{"material": "amorphous Al₄₆Si₄₅Ta₉ oxide", "family": "silicate, aluminate and oxynitride glasses", "design": {"Al": 46, "Mg": 0, "Sr": 0, "La": 0, "Y": 0, "Sc": 0, "Ta": 9, "Ti": 0, "nitrogen": 0}, "nominal_atomic_percent": {"Al": 16.34, "Si": 15.99, "Ta": 3.2, "O": 64.48}, "method": "One small cell of this glass, which a learned potential quenched from the melt. r²SCAN in the DFT code relaxed the atoms without spin, in a cell whose volume the potential had set, and HSE06 was run on the result. A gap lies between a cell's highest filled and lowest empty levels at Γ, so tail and defect states count. The formation energy is from the elements' crystals and O₂ and N₂ molecules, with no correction. The quench is many orders of magnitude faster than any real melt's, and the glass has no hydrogen or pores, so a deposited film may be denser or lighter. This composition may crystallise or unmix when it is really melted.", "check_against_measurements": "None of these values has been checked against measurements.", "atoms_in_the_cell": {"Al": 13, "O": 53, "Si": 13, "Ta": 3}, "shows_crystalline_order": false, "formation_energy_ev_per_atom": -2.988, "r2scan_gap_ev": 4.434, "hse06_gap_ev": 5.649, "relaxation": {"converged": true, "steps": 6, "energy_change_ev": -0.142, "largest_force_left_ev_per_angstrom": 0.032}, "structure_from_the_learned_potential": {"cubic_cell_side_angstrom": 10.459, "positions_angstrom": {"Al": [[4.493, 5.706, 6.801], [2.621, 3.989, 7.858], [2.866, 1.269, 8.928], [0.05, 0.519, 7.39], [8.228, 9.699, 9.122], [4.062, 5.124, 1.427], [6.913, 8.041, 6.57], [3.086, 2.064, 1.471], [10.315, 3.395, 6.039], [3.74, 8.96, 3.366], [8.739, 5.877, 8.186], [1.048, 8.97, 8.757], [4.123, 9.76, 0.402]], "O": [[3.029, 5.727, 7.947], [10.274, 8.743, 4.122], [4.554, 1.789, 5.203], [1.35, 8.229, 10.298], [1.787, 8.137, 7.403], [4.194, 1.31, 7.773], [9.796, 9.534, 8.306], [3.29, 0.836, 0.17], [6.261, 3.153, 9.35], [7.948, 0.951, 8.977], [10.386, 6.328, 7.867], [4.443, 7.422, 3.609], [4.216, 9.194, 9.198], [7.581, 9.452, 2.922], [6.844, 8.811, 8.32], [3.304, 6.033, 5.509], [9.117, 6.412, 3.669], [2.936, 6.266, 0.867], [5.656, 5.488, 5.282], [4.139, 4.897, 3.117], [8.231, 9.339, 0.334], [8.917, 4.455, 5.729], [5.693, 9.723, 1.106], [0.458, 0.587, 3.231], [0.559, 0.111, 5.833], [4.244, 3.815, 6.994], [3.15, 8.796, 1.619], [8.638, 4.153, 8.434], [5.205, 7.416, 7.184], [6.682, 1.688, 3.638], [0.978, 7.224, 2.343], [7.825, 6.537, 6.795], [1.234, 4.25, 6.788], [1.484, 0.26, 8.482], [6.497, 2.443, 6.751], [1.51, 2.587, 2.02], [5.449, 7.01, 9.733], [2.386, 9.511, 4.231], [7.188, 9.649, 5.798], [9.182, 2.473, 2.643], [0.847, 6.542, 4.996], [9.646, 2.072, 7.135], [5.269, 9.907, 3.994], [4.101, 1.29, 2.673], [0.476, 2.923, 4.504], [5.884, 5.117, 0.739], [7.981, 6.305, 9.714], [6.931, 2.786, 1.363], [2.35, 2.902, 9.103], [6.882, 7.573, 4.693], [4.252, 3.386, 0.852], [6.897, 7.388, 1.453], [7.352, 4.261, 3.525]], "Si": [[5.869, 3.461, 0.394], [0.85, 9.984, 4.389], [0.318, 2.201, 3.087], [4.375, 5.973, 4.27], [5.154, 1.166, 3.857], [0.088, 7.215, 3.727], [7.609, 2.796, 2.849], [6.825, 9.174, 4.301], [7.112, 9.03, 1.419], [2.035, 7.579, 1.13], [5.318, 8.186, 8.656], [6.698, 6.475, 0.157], [4.861, 2.294, 6.712]], "Ta": [[7.791, 5.619, 4.81], [1.468, 6.411, 6.795], [7.752, 2.574, 8.147]]}}, "structure_relaxed_by_dft": {"cubic_cell_side_angstrom": 10.459, "positions_angstrom": {"Al": [[4.45, 5.702, 6.789], [2.591, 3.993, 7.874], [2.88, 1.247, 8.91], [0.042, 0.513, 7.379], [8.236, 9.715, 9.135], [4.046, 5.116, 1.449], [6.915, 8.044, 6.559], [3.077, 2.056, 1.451], [10.325, 3.39, 6.018], [3.735, 8.938, 3.376], [8.736, 5.858, 8.191], [1.04, 8.967, 8.761], [4.136, 9.742, 0.403]], "O": [[3.006, 5.73, 7.957], [10.262, 8.773, 4.15], [4.567, 1.803, 5.199], [1.345, 8.223, 10.301], [1.759, 8.131, 7.387], [4.213, 1.308, 7.76], [9.782, 9.519, 8.281], [3.307, 0.825, 0.159], [6.275, 3.16, 9.348], [8.01, 0.979, 9.027], [10.367, 6.358, 7.867], [4.422, 7.384, 3.576], [4.216, 9.205, 9.18], [7.602, 9.444, 2.933], [6.855, 8.818, 8.308], [3.266, 6.04, 5.501], [9.097, 6.453, 3.695], [2.927, 6.264, 0.879], [5.633, 5.484, 5.282], [4.13, 4.847, 3.136], [8.25, 9.304, 0.333], [8.919, 4.464, 5.702], [5.718, 9.691, 1.084], [0.506, 0.591, 3.21], [0.6, 0.162, 5.825], [4.232, 3.818, 7.003], [3.155, 8.798, 1.623], [8.67, 4.136, 8.435], [5.216, 7.389, 7.209], [6.697, 1.687, 3.644], [0.986, 7.241, 2.372], [7.84, 6.534, 6.772], [1.206, 4.251, 6.81], [1.476, 0.25, 8.482], [6.503, 2.482, 6.765], [1.509, 2.604, 1.992], [5.455, 7.069, 9.789], [2.379, 9.468, 4.236], [7.19, 9.673, 5.797], [9.186, 2.453, 2.635], [0.798, 6.546, 5.013], [9.605, 2.062, 7.115], [5.268, 9.91, 3.981], [4.109, 1.316, 2.666], [0.482, 2.919, 4.488], [5.864, 5.126, 0.75], [7.959, 6.293, 9.706], [6.91, 2.789, 1.372], [2.348, 2.869, 9.09], [6.855, 7.584, 4.705], [4.245, 3.391, 0.828], [6.934, 7.368, 1.49], [7.38, 4.264, 3.515]], "Si": [[5.869, 3.475, 0.387], [0.862, 10.001, 4.389], [0.336, 2.197, 3.069], [4.345, 5.949, 4.272], [5.162, 1.175, 3.847], [0.079, 7.25, 3.742], [7.621, 2.787, 2.839], [6.826, 9.178, 4.31], [7.14, 9.007, 1.431], [2.03, 7.584, 1.147], [5.331, 8.198, 8.656], [6.699, 6.477, 0.175], [4.868, 2.306, 6.71]], "Ta": [[7.793, 5.621, 4.803], [1.438, 6.414, 6.794], [7.79, 2.56, 8.128]]}}, "run_times": ["a learned potential's quench at 7 K/ps in LAMMPS, 4 melts to a run, 4 runs (399 to 400 atoms): 2,695 to 3,007 s each on 4 vCPUs (AMD EPYC, Intel Xeon).", "a learned potential's quench of 6 small cells in LAMMPS (82 atoms): 161 s on 4 vCPUs (AMD EPYC).", "r²SCAN relaxation, 6 runs (81 to 82 atoms): 21 to 63 s each on 16 vCPUs (AMD EPYC, Intel Xeon).", "r²SCAN single point, 6 runs (81 to 82 atoms): 7 to 10 s each on 16 vCPUs (AMD EPYC, Intel Xeon).", "HSE06 single point, 6 runs (81 to 82 atoms): 14 to 31 s each on 16 vCPUs (AMD EPYC, Intel Xeon)."]}